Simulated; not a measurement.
{"material": "C2/c Y₂MoO₆(010) on C2/c GdNbO₄(010)", "family": "junctions of semiconductors and insulators", "design": {"substrate": "GdNbO4", "film": "Y2MoO6", "fit": 1}, "method": "One abrupt interface between two stoichiometric slabs in vacuum, at 0 K, with the film strained to the substrate. Indices are on the axes of each space group's standard setting. Each crystal was relaxed beforehand in r²SCAN+rVV10 in VASP. The learned potential PET-MAD ranked its faces and endings, and with D3 chose the arrangement, and but for magnetic metals and some other magnets set the film's thinning and inner displacements and each slab's far face, which DFT holds as they are. r²SCAN+rVV10 in our DFT code (PAW, 480 eV, dipole correction) relaxed up to 6 Å on each side of the interface, and the same atoms of each slab alone, for up to three pairs of endings. The values are those of the pair with the highest work of separation less the cost of its two cuts, which is the potential's less what the bare slabs gain in DFT. Band edges are those of the unstrained bulk crystals in HSE06, plus any spin–orbit shift from r²SCAN in VASP, lined up by the atoms' potentials in each slab's middle, and followed to the interface along any field there.", "check_against_measurements": {"summary": "The valence offsets were compared with published measurements on 103 pairs, whatever face was measured, and the conduction offsets on 40, many of them derived from measured gaps. They were 0.91 and 0.93 eV off (root mean square). Half of the valence offsets were within 0.38 eV, but 19 missed by over 1 eV, and the worst by 3.9 eV. Sorted afterwards, those with a face that is said to be made neutral by a partly filled plane, or with a warning of a field, did no better than predicting no change, and those with a gap of over 6 eV were about 1.2 eV off. The work and the dipole are unchecked. About a fifth of the library was added after this comparison: most of its magnets, ordered alloys and semimetals, every crystal of over 24 atoms, and those with Pr, Nd or a noble gas.", "properties": {"valence offset": {"bar": "missed, with a mean error in a change of 0.92 eV, against a bar of 0.35 and 1.76 for predicting no change", "least_change_taken_as_resolved": "0.95 eV"}, "conduction offset": {"bar": "missed, with a mean error in a change of 0.70 eV, against a bar of 0.35 and 1.42 for predicting no change", "least_change_taken_as_resolved": "0.95 eV"}}}, "known_limit": "Where our DFT code holds a lanthanide's 4f shell in the core, it uses pslibrary's PAW files with an added f projector. That projector was set by agreement with VASP, so a repeat in VASP isn't wholly independent.", "warnings": ["The 4f electrons of Gd are held in the core, as for a trivalent atom, by pslibrary's PAW files with an added f projector that was set by agreement with VASP.", "Only those faces of Y₂MoO₆ that have small cells were tried, so it may have one of lower energy.", "Nothing tests how far the two crystals would react in time, or whether this interface could be grown. Other faces, endings or oxygen contents can give very different values."], "substrate": {"formula": "GdNbO4", "space_group": "C2/c", "lattice_lengths_A": [7.089, 11.015, 5.095], "face": "(010)", "cells_in_the_ending": 1, "outer_planes_before_relaxing": "O₂, GdNb at 1.0 Å, O₂ at 2.0 Å, O₂ at 2.7 Å", "on_the_relaxed_bare_face": "each element's outermost atom lies at a depth of 0.0 Å for O, 1.0 Å for Gd and 1.1 Å for Nb", "hse06_gap_eV": 5.19, "r2scan_rvv10_gap_without_spin_orbit_coupling_eV": 4.12, "spin_orbit_coupling_included": true, "bare_ionisation_energy_eV": 8.29, "bare_electron_affinity_eV": 3.11}, "film": {"formula": "Y2MoO6", "space_group": "C2/c", "lattice_lengths_A": [16.307, 10.98, 5.335], "face": "(010)", "cells_in_the_ending": 1, "outer_planes_before_relaxing": "O₄, O₂ at 0.4 Å, Y₃ at 1.0 Å, YMo₂ at 1.3 Å", "on_the_relaxed_bare_face": "each element's outermost atom lies at a depth of 0.0 Å for O, 1.0 Å for Y and 1.3 Å for Mo", "note": "The lattice lengths are the unstrained crystal's, and the bare levels the strained film's.", "hse06_gap_eV": 3.33, "r2scan_rvv10_gap_without_spin_orbit_coupling_eV": 2.3, "spin_orbit_coupling_included": true, "bare_ionisation_energy_eV": 7.95, "bare_electron_affinity_eV": 4.62}, "fit": "1 cell of Y₂MoO₆(010) on 3 of GdNbO₄(010), with [001] along [101], in 81.2 Å² and 288 atoms; the film is strained by +2.2% and −3.9% in the plane and +0.2% along its normal", "values": {"valence_offset_eV": 0.29, "conduction_offset_eV": -1.56, "work_of_separation_J_per_m2": 2.17, "shortest_distance_across_A": 2.31, "interface_dipole_eV": -0.05, "alignment": "straddling (type I), with the lower conduction edge in Y₂MoO₆ and the higher valence edge in Y₂MoO₆"}, "standard_errors": {}, "definitions": {"valence_offset_eV": "The film's valence edge less the substrate's.", "conduction_offset_eV": "The film's conduction edge less the substrate's.", "work_of_separation_J_per_m2": "The energy to part the interface into two relaxed slabs, with the film still strained.", "shortest_distance_across_A": "The shortest distance between an atom of the substrate and one of the film.", "interface_dipole_eV": "How far joining raises the film's levels against the substrate's, from where a common vacuum level puts them."}, "search": ["the learned potential PET-MAD, with D3's dispersion, relaxed 32 placings of 2 pairs of endings, and has a work of separation of 2.15 J/m² for this one", "GdNbO₄ ends, before relaxing and in one cell of its face, in O₂, GdNb at 1.0 Å, O₂ at 2.0 Å, O₂ at 2.7 Å", "Y₂MoO₆ ends, before relaxing and in one cell of its face, in O₄, O₂ at 0.4 Å, Y₃ at 1.0 Å, YMo₂ at 1.3 Å", "the potential has no spin, and was given Y in place of Gd"], "other_endings": ["in the same DFT with Y₂MoO₆ ending in O, O₃ at 0.5 Å, O₂ at 0.8 Å, Y₃ at 1.4 Å (the cut goes through a plane of O₄, and leaves it partly filled, with O), which ranks 0.22 J/m² behind: valence offset +0.29 eV, conduction offset −1.56 eV, dipole −0.05 eV and work of separation 2.17 J/m², with a bare ionisation energy of 7.95 eV for Y₂MoO₆ and O–Gd nearest across (its joined cell's furthest atom, of O, moved 2.68 Å; less sure, for a rearranged joined cell and a rearranged bare slab)"], "bonding": "shortest distance across 2.31 Å (O–Gd, the film's atom first); contacts within 1.17 times their covalent radii and 0.7 Å of both atoms' shortest: O–Gd 7.4 per nm² at 2.31–2.57 Å, Y–O 9.9 per nm² at 2.32–2.57 Å, O–Nb 2.5 per nm² at 2.33 Å", "structure": {"cell_A": [[0.398, 5.31, 0.0], [-15.285, 0.0, 0.0], [0.0, 0.0, 57.6]], "symbols": "O O Gd Nb O O O O Nb Gd O O O O Gd Nb O O O O Nb Gd O O O O Gd Nb O O O O Nb Gd O O O O Gd Nb O O O O Nb Gd O O O O Gd Nb O O O O Nb Gd O O O O Gd Nb O O O O Nb Gd O O O O Gd Nb O O O O Nb Gd O O O O Gd Nb O O O O Nb Gd O O O O Gd Nb O O O O Nb Gd O O O O Gd Nb O O O O Nb Gd O O O O Gd Nb O O O O Nb Gd O O O O Gd Nb O O O O Nb Gd O O O O O O O O Y Y Y Y Mo Mo O O O O O O O O O O O O Mo Mo Y Y Y Y O O O O O O O O O O O O Y Y Y Y Mo Mo O O O O O O O O O O O O Mo Mo Y Y Y Y O O O O O O O O O O O O Y Y Y Y Mo Mo O O O O O O O O O O O O Mo Mo Y Y Y Y O O O O O O O O O O O O Y Y Y Y Mo Mo O O O O O O O O O O O O Mo Mo Y Y Y Y O O O O O O", "substrate_atoms": 144, "positions_from_the_learned_potential_A": [[-4.95, 4.22, 7.2], [-7.39, 1.1, 7.19], [-8.72, 2.66, 8.18], [-6.37, 0.0, 8.24], [-7.19, 4.04, 9.06], [-5.14, 1.27, 9.06], [-7.75, 1.32, 9.87], [-9.68, 3.99, 9.87], [-8.92, 0.0, 10.64], [-6.17, 2.66, 10.89], [-10.13, 0.85, 11.76], [-7.3, 4.46, 11.76], [-7.52, 1.81, 12.64], [-9.91, 3.5, 12.64], [-5.97, 5.31, 13.53], [-8.72, 2.66, 13.78], [-9.87, 1.36, 14.6], [-7.57, 3.95, 14.6], [-5.02, 3.95, 15.3], [-7.32, 1.36, 15.3], [-6.17, 2.66, 16.12], [-8.92, 0.0, 16.37], [-7.36, 3.5, 17.27], [-4.98, 1.81, 17.27], [-4.78, 4.47, 18.14], [-7.56, 0.84, 18.14], [-8.72, 2.66, 19.04], [-5.97, 5.31, 19.28], [-7.12, 4.01, 20.11], [-5.22, 1.3, 20.11], [-7.77, 1.3, 20.81], [-9.67, 4.01, 20.81], [-8.92, -0.0, 21.63], [-6.17, 2.66, 21.88], [-10.11, 0.84, 22.77], [-7.32, 4.47, 22.77], [-7.5, 1.82, 23.59], [-9.93, 3.49, 23.59], [-6.33, 0.05, 24.52], [-8.72, 2.66, 24.72], [-9.88, 1.33, 25.51], [-7.55, 3.98, 25.52], [-5.1, 4.17, 26.38], [-7.36, 1.4, 26.22], [-6.21, 2.76, 27.03], [-8.92, 0.0, 27.21], [-7.46, 3.51, 28.19], [-5.09, 1.96, 28.25], [0.15, 4.22, 7.2], [-2.29, 1.1, 7.19], [-3.62, 2.66, 8.18], [-1.27, 0.0, 8.24], [-2.1, 4.04, 9.06], [-0.05, 1.27, 9.06], [-2.65, 1.32, 9.87], [-4.59, 3.99, 9.87], [-3.82, 0.0, 10.64], [-1.07, 2.66, 10.89], [-5.04, 0.85, 11.76], [-2.21, 4.46, 11.76], [-2.43, 1.81, 12.64], [-4.82, 3.5, 12.64], [-0.88, 5.31, 13.53], [-3.62, 2.66, 13.78], [-4.77, 1.36, 14.6], [-2.47, 3.95, 14.6], [0.08, 3.95, 15.3], [-2.23, 1.36, 15.3], [-1.07, 2.66, 16.12], [-3.82, 0.0, 16.37], [-2.27, 3.5, 17.27], [0.12, 1.81, 17.27], [0.32, 4.47, 18.14], [-2.47, 0.84, 18.14], [-3.62, 2.66, 19.04], [-1.27, -0.0, 19.28], [-2.03, 4.01, 20.11], [-0.12, 1.3, 20.11], [-2.67, 1.3, 20.81], [-4.57, 4.01, 20.81], [-3.82, -0.0, 21.63], [-1.07, 2.66, 21.88], [-5.01, 0.84, 22.77], [-2.23, 4.47, 22.77], [-2.39, 1.85, 23.65], [-4.84, 3.52, 23.64], [-1.27, 0.0, 24.54], [-3.55, 2.79, 24.76], [-4.78, 1.55, 25.61], [-2.64, 4.28, 25.51], [-0.01, 3.68, 26.28], [-2.14, 1.63, 26.28], [-1.07, 2.65, 27.52], [-3.82, 0.26, 27.33], [-2.26, 3.89, 28.35], [-15.17, 1.42, 28.35], [-10.04, 4.22, 7.2], [-12.48, 1.1, 7.19], [-13.81, 2.66, 8.18], [-11.46, 0.0, 8.24], [-12.29, 4.04, 9.06], [-10.24, 1.27, 9.06], [-12.84, 1.32, 9.87], [-14.78, 3.99, 9.87], [-14.01, 0.0, 10.64], [-11.26, 2.66, 10.89], [0.06, 0.85, 11.76], [-12.4, 4.46, 11.76], [-12.62, 1.81, 12.64], [-15.01, 3.5, 12.64], [-11.07, 5.31, 13.53], [-13.81, 2.66, 13.78], [-14.96, 1.36, 14.6], [-12.66, 3.95, 14.6], [-10.11, 3.95, 15.3], [-12.42, 1.36, 15.3], [-11.26, 2.66, 16.12], [-14.01, 0.0, 16.37], [-12.46, 3.5, 17.27], [-10.07, 1.81, 17.27], [-9.87, 4.47, 18.14], [-12.66, 0.84, 18.14], [-13.81, 2.66, 19.04], [-11.07, 5.31, 19.28], [-12.22, 4.01, 20.11], [-10.31, 1.3, 20.11], [-12.86, 1.3, 20.81], [-14.76, 4.01, 20.81], [-14.01, -0.0, 21.63], [-11.26, 2.66, 21.88], [-15.2, 0.84, 22.77], [-12.42, 4.47, 22.77], [-12.6, 1.79, 23.64], [0.24, 3.46, 23.65], [-11.1, 5.26, 24.52], [-13.89, 2.52, 24.76], [-14.79, 1.04, 25.5], [-12.65, 3.76, 25.61], [-10.07, 3.91, 26.22], [-12.33, 1.14, 26.38], [-11.22, 2.55, 27.03], [-13.61, 5.05, 27.32], [-12.35, 3.35, 28.25], [-9.97, 1.81, 28.19], [-2.33, 4.03, 50.4], [-15.11, 1.28, 50.41], [-7.23, 3.68, 50.31], [-10.2, 1.64, 50.31], [-5.32, 1.64, 50.11], [-12.11, 3.67, 50.11], [-1.07, 2.66, 49.44], [-3.46, 5.29, 49.29], [-13.98, 0.03, 49.29], [-8.91, 0.0, 49.08], [-6.31, 2.74, 49.15], [-11.12, 2.57, 49.14], [-4.95, 3.78, 48.43], [-12.47, 1.52, 48.43], [-7.34, 1.44, 48.33], [-10.09, 3.87, 48.33], [-2.38, 1.29, 48.23], [0.23, 4.03, 48.23], [-7.41, 4.02, 47.72], [-10.02, 1.3, 47.72], [-2.54, 3.9, 47.53], [-14.89, 1.42, 47.53], [-4.75, 1.26, 47.38], [-12.68, 4.05, 47.37], [-3.5, 2.49, 46.82], [-13.93, 2.82, 46.82], [-1.28, 0.0, 46.66], [-5.95, 5.1, 46.42], [-11.48, 0.21, 46.42], [-8.71, 2.66, 46.39], [-4.62, 3.32, 45.7], [-12.82, 1.99, 45.69], [-2.35, 1.83, 45.63], [0.2, 3.49, 45.63], [-7.42, 1.28, 45.33], [-10.02, 4.04, 45.33], [-10.21, 1.38, 44.99], [-7.22, 3.93, 44.99], [0.02, 0.79, 44.76], [-2.17, 4.53, 44.76], [-12.62, 4.65, 44.63], [-4.81, 0.66, 44.63], [-8.91, 0.0, 43.94], [-11.3, 2.85, 43.87], [-6.13, 2.46, 43.87], [-1.08, 2.66, 43.71], [-14.17, 0.13, 43.51], [-3.27, 5.18, 43.5], [-12.86, 1.28, 42.85], [-4.57, 4.02, 42.85], [-14.68, 4.06, 42.73], [-2.75, 1.26, 42.73], [-9.78, 3.95, 42.56], [-7.65, 1.36, 42.56], [-0.01, 1.36, 42.24], [-2.14, 3.95, 42.24], [-10.39, 1.25, 42.07], [-7.04, 4.06, 42.07], [-12.21, 4.02, 41.95], [-5.22, 1.28, 41.95], [-10.91, 5.18, 41.3], [-6.53, 0.13, 41.29], [-8.72, 2.66, 41.09], [-13.78, 2.46, 40.93], [-3.65, 2.85, 40.93], [-1.27, 0.0, 40.86], [-12.46, 0.66, 40.17], [-4.98, 4.65, 40.17], [-9.81, 4.53, 40.04], [-7.62, 0.79, 40.04], [-14.86, 3.93, 39.81], [-2.57, 1.38, 39.81], [-2.37, 4.03, 39.49], [-15.06, 1.28, 39.49], [-7.42, 3.45, 39.26], [-10.01, 1.87, 39.25], [-5.18, 1.99, 39.13], [-12.26, 3.31, 39.13], [-1.07, 2.66, 38.44], [-3.85, 0.2, 38.37], [-13.58, 5.11, 38.37], [-8.92, 0.0, 38.21], [-6.33, 2.78, 38.0], [-11.11, 2.53, 37.99], [-5.02, 3.94, 37.35], [-12.41, 1.36, 37.35], [-7.24, 1.4, 37.23], [-10.2, 3.92, 37.23], [-2.34, 1.29, 37.06], [0.19, 4.02, 37.06], [-7.46, 4.02, 36.74], [-9.98, 1.3, 36.73], [-2.55, 3.91, 36.56], [-14.88, 1.41, 36.56], [-4.77, 1.36, 36.45], [-12.66, 3.93, 36.45], [-3.46, 2.53, 35.8], [-13.97, 2.78, 35.79], [-1.28, 0.0, 35.58], [-5.93, 5.12, 35.42], [-11.49, 0.19, 35.43], [-8.71, 2.66, 35.35], [-4.61, 3.31, 34.67], [-12.82, 1.99, 34.66], [-2.37, 1.87, 34.54], [0.22, 3.45, 34.54], [-7.42, 1.27, 34.29], [-10.01, 4.04, 34.29], [-10.21, 1.38, 33.97], [-7.22, 3.93, 33.97], [0.01, 0.81, 33.72], [-2.16, 4.51, 33.72], [-12.63, 4.64, 33.65], [-4.81, 0.67, 33.65], [-8.91, 0.0, 32.92], [-11.28, 2.87, 32.87], [-6.15, 2.44, 32.87], [-1.08, 2.66, 32.7], [-14.14, 0.14, 32.51], [-3.3, 5.17, 32.51], [-12.89, 1.36, 31.91], [-4.54, 3.94, 31.92], [-14.71, 4.09, 31.75], [-2.72, 1.23, 31.75], [-9.79, 3.96, 31.52], [-7.64, 1.35, 31.51], [0.02, 1.38, 31.18], [-2.16, 3.94, 31.18], [-10.43, 1.28, 31.01], [-7.0, 4.04, 31.01], [-12.26, 4.11, 31.03], [-5.17, 1.2, 31.03], [-10.92, 5.2, 30.27], [-6.51, 0.12, 30.27], [-8.72, 2.66, 29.96], [-13.73, 2.55, 29.97], [-3.7, 2.76, 29.97], [-1.27, 0.0, 29.98], [-12.56, 0.68, 29.22], [-4.87, 4.63, 29.23], [-9.87, 4.51, 29.02], [-7.56, 0.81, 29.01], [-14.92, 3.98, 28.86], [-2.51, 1.34, 28.86]], "relaxed_positions_A": [[-4.95, 4.22, 7.2], [-7.39, 1.1, 7.19], [-8.72, 2.66, 8.18], [-6.37, 0.0, 8.24], [-7.19, 4.04, 9.06], [-5.14, 1.27, 9.06], [-7.75, 1.32, 9.87], [-9.68, 3.99, 9.87], [-8.92, 0.0, 10.64], [-6.17, 2.66, 10.89], [-10.13, 0.85, 11.76], [-7.3, 4.46, 11.76], [-7.52, 1.81, 12.64], [-9.91, 3.5, 12.64], [-5.97, 5.31, 13.53], [-8.72, 2.66, 13.78], [-9.87, 1.36, 14.6], [-7.57, 3.95, 14.6], [-5.02, 3.95, 15.3], [-7.32, 1.36, 15.3], [-6.17, 2.66, 16.12], [-8.92, 0.0, 16.37], [-7.36, 3.5, 17.27], [-4.98, 1.81, 17.27], [-4.78, 4.47, 18.14], [-7.56, 0.84, 18.14], [-8.72, 2.66, 19.04], [-5.97, 5.31, 19.28], [-7.12, 4.01, 20.11], [-5.22, 1.3, 20.11], [-7.77, 1.3, 20.81], [-9.67, 4.01, 20.81], [-8.92, 0.0, 21.63], [-6.17, 2.66, 21.88], [-10.11, 0.84, 22.77], [-7.32, 4.47, 22.77], [-7.53, 1.82, 23.61], [-9.91, 3.49, 23.61], [-6.33, 0.06, 24.54], [-8.72, 2.66, 24.76], [-9.89, 1.34, 25.55], [-7.54, 3.97, 25.55], [-5.12, 4.18, 26.43], [-7.36, 1.41, 26.26], [-6.21, 2.76, 27.07], [-8.92, 0.0, 27.26], [-7.45, 3.5, 28.25], [-5.09, 1.97, 28.32], [0.15, 4.22, 7.2], [-2.29, 1.1, 7.19], [-3.62, 2.66, 8.18], [-1.27, 0.0, 8.24], [-2.1, 4.04, 9.06], [-0.05, 1.27, 9.06], [-2.65, 1.32, 9.87], [-4.59, 3.99, 9.87], [-3.82, 0.0, 10.64], [-1.07, 2.66, 10.89], [-5.04, 0.85, 11.76], [-2.21, 4.46, 11.76], [-2.43, 1.81, 12.64], [-4.82, 3.5, 12.64], [-0.88, 5.31, 13.53], [-3.62, 2.66, 13.78], [-4.77, 1.36, 14.6], [-2.47, 3.95, 14.6], [0.08, 3.95, 15.3], [-2.23, 1.36, 15.3], [-1.07, 2.66, 16.12], [-3.82, 0.0, 16.37], [-2.27, 3.5, 17.27], [0.12, 1.81, 17.27], [0.32, 4.47, 18.14], [-2.47, 0.84, 18.14], [-3.62, 2.66, 19.04], [-1.27, 0.0, 19.28], [-2.03, 4.01, 20.11], [-0.12, 1.3, 20.11], [-2.67, 1.3, 20.81], [-4.57, 4.01, 20.81], [-3.82, 0.0, 21.63], [-1.07, 2.66, 21.88], [-5.01, 0.84, 22.77], [-2.23, 4.47, 22.77], [-2.41, 1.85, 23.67], [-4.82, 3.52, 23.67], [-1.27, 0.0, 24.57], [-3.54, 2.79, 24.79], [-4.79, 1.57, 25.66], [-2.65, 4.27, 25.54], [-0.01, 3.67, 26.33], [-2.14, 1.64, 26.33], [-1.07, 2.66, 27.59], [-3.82, 0.26, 27.38], [-2.26, 3.89, 28.41], [-15.17, 1.42, 28.41], [-10.04, 4.22, 7.2], [-12.48, 1.1, 7.19], [-13.81, 2.66, 8.18], [-11.46, 0.0, 8.24], [-12.29, 4.04, 9.06], [-10.24, 1.27, 9.06], [-12.84, 1.32, 9.87], [-14.78, 3.99, 9.87], [-14.01, 0.0, 10.64], [-11.26, 2.66, 10.89], [0.06, 0.85, 11.76], [-12.4, 4.46, 11.76], [-12.62, 1.81, 12.64], [-15.01, 3.5, 12.64], [-11.07, 5.31, 13.53], [-13.81, 2.66, 13.78], [-14.96, 1.36, 14.6], [-12.66, 3.95, 14.6], [-10.11, 3.95, 15.3], [-12.42, 1.36, 15.3], [-11.26, 2.66, 16.12], [-14.01, 0.0, 16.37], [-12.46, 3.5, 17.27], [-10.07, 1.81, 17.27], [-9.87, 4.47, 18.14], [-12.66, 0.84, 18.14], [-13.81, 2.66, 19.04], [-11.07, 5.31, 19.28], [-12.22, 4.01, 20.11], [-10.31, 1.3, 20.11], [-12.86, 1.3, 20.81], [-14.76, 4.01, 20.81], [-14.01, 0.0, 21.63], [-11.26, 2.66, 21.88], [-15.2, 0.84, 22.77], [-12.42, 4.47, 22.77], [-12.61, 1.79, 23.67], [0.26, 3.46, 23.67], [-11.1, 5.25, 24.54], [-13.89, 2.53, 24.79], [-14.78, 1.04, 25.54], [-12.64, 3.74, 25.66], [-10.07, 3.9, 26.26], [-12.32, 1.13, 26.43], [-11.22, 2.55, 27.07], [-13.62, 5.05, 27.38], [-12.35, 3.34, 28.32], [-9.98, 1.81, 28.25], [-2.33, 4.03, 50.45], [-15.11, 1.28, 50.45], [-7.23, 3.68, 50.36], [-10.2, 1.64, 50.36], [-5.32, 1.64, 50.16], [-12.11, 3.67, 50.16], [-1.07, 2.66, 49.49], [-3.46, 5.29, 49.34], [-13.98, 0.03, 49.33], [-8.91, 0.0, 49.13], [-6.31, 2.74, 49.19], [-11.12, 2.57, 49.19], [-4.95, 3.78, 48.47], [-12.47, 1.52, 48.47], [-7.34, 1.44, 48.38], [-10.09, 3.87, 48.38], [-2.38, 1.29, 48.28], [0.23, 4.03, 48.28], [-7.41, 4.02, 47.77], [-10.02, 1.3, 47.77], [-2.54, 3.9, 47.57], [-14.89, 1.42, 47.58], [-4.75, 1.26, 47.43], [-12.68, 4.05, 47.42], [-3.5, 2.49, 46.87], [-13.93, 2.82, 46.86], [-1.28, 0.0, 46.7], [-5.95, 5.1, 46.47], [-11.48, 0.21, 46.47], [-8.71, 2.66, 46.44], [-4.62, 3.32, 45.74], [-12.82, 1.99, 45.74], [-2.35, 1.83, 45.68], [0.2, 3.49, 45.67], [-7.42, 1.28, 45.37], [-10.02, 4.04, 45.38], [-10.21, 1.38, 45.04], [-7.22, 3.93, 45.04], [0.02, 0.79, 44.81], [-2.17, 4.53, 44.8], [-12.62, 4.65, 44.68], [-4.81, 0.66, 44.68], [-8.91, 0.0, 43.99], [-11.3, 2.85, 43.92], [-6.13, 2.46, 43.92], [-1.08, 2.66, 43.76], [-14.17, 0.13, 43.55], [-3.27, 5.18, 43.54], [-12.86, 1.28, 42.9], [-4.57, 4.02, 42.9], [-14.68, 4.06, 42.78], [-2.75, 1.26, 42.78], [-9.78, 3.95, 42.61], [-7.65, 1.36, 42.61], [-0.01, 1.36, 42.29], [-2.14, 3.95, 42.28], [-10.39, 1.25, 42.11], [-7.04, 4.06, 42.11], [-12.21, 4.02, 42.0], [-5.22, 1.28, 42.0], [-10.91, 5.18, 41.35], [-6.53, 0.13, 41.34], [-8.72, 2.66, 41.14], [-13.78, 2.46, 40.98], [-3.65, 2.85, 40.98], [-1.27, 0.0, 40.9], [-12.46, 0.66, 40.22], [-4.98, 4.65, 40.22], [-9.81, 4.53, 40.09], [-7.62, 0.79, 40.09], [-14.86, 3.93, 39.85], [-2.57, 1.38, 39.85], [-2.37, 4.03, 39.54], [-15.06, 1.28, 39.54], [-7.42, 3.45, 39.31], [-10.01, 1.87, 39.3], [-5.18, 1.99, 39.18], [-12.26, 3.31, 39.18], [-1.07, 2.66, 38.49], [-3.85, 0.2, 38.42], [-13.58, 5.11, 38.42], [-8.92, 0.0, 38.26], [-6.33, 2.78, 38.05], [-11.11, 2.53, 38.04], [-5.02, 3.94, 37.39], [-12.41, 1.36, 37.4], [-7.24, 1.4, 37.28], [-10.2, 3.92, 37.28], [-2.34, 1.3, 37.11], [0.19, 4.02, 37.11], [-7.46, 4.02, 36.78], [-9.98, 1.3, 36.78], [-2.55, 3.91, 36.61], [-14.88, 1.41, 36.61], [-4.77, 1.36, 36.49], [-12.66, 3.93, 36.5], [-3.46, 2.53, 35.84], [-13.97, 2.78, 35.84], [-1.28, 0.0, 35.63], [-5.93, 5.12, 35.47], [-11.49, 0.19, 35.47], [-8.71, 2.66, 35.4], [-4.62, 3.31, 34.72], [-12.82, 1.99, 34.71], [-2.37, 1.87, 34.59], [0.22, 3.45, 34.58], [-7.43, 1.27, 34.34], [-10.01, 4.04, 34.34], [-10.21, 1.38, 34.03], [-7.22, 3.93, 34.03], [0.01, 0.8, 33.77], [-2.16, 4.51, 33.77], [-12.63, 4.65, 33.71], [-4.81, 0.66, 33.71], [-8.91, 0.0, 32.96], [-11.28, 2.87, 32.92], [-6.15, 2.44, 32.92], [-1.08, 2.66, 32.74], [-14.14, 0.14, 32.56], [-3.3, 5.17, 32.56], [-12.9, 1.38, 31.97], [-4.53, 3.93, 31.97], [-14.72, 4.09, 31.79], [-2.72, 1.22, 31.79], [-9.79, 3.96, 31.57], [-7.64, 1.35, 31.57], [0.02, 1.38, 31.23], [-2.16, 3.93, 31.23], [-10.43, 1.27, 31.07], [-7.01, 4.04, 31.07], [-12.26, 4.11, 31.09], [-5.17, 1.2, 31.09], [-10.92, 5.2, 30.32], [-6.51, 0.11, 30.32], [-8.72, 2.66, 30.01], [-13.73, 2.56, 30.03], [-3.7, 2.75, 30.03], [-1.27, 0.0, 30.05], [-12.57, 0.68, 29.29], [-4.87, 4.64, 29.29], [-9.88, 4.5, 29.07], [-7.56, 0.81, 29.07], [-14.95, 3.95, 28.92], [-2.48, 1.36, 28.91]], "largest_force_eV_per_A": 0.077}, "run_times": ["structure search with the learned potential PET-MAD and D3 (288 atoms): 862 s on 16 vCPUs (AMD EPYC).", "r²SCAN+rVV10 potentials and edges of a bulk crystal in our DFT code (12 atoms): 18 s on 16 vCPUs (AMD EPYC).", "HSE06 band edges of a bulk crystal in our DFT code (12 atoms): 48 s on 16 vCPUs (AMD EPYC).", "r²SCAN+rVV10 potentials and edges of a bulk crystal in our DFT code (36 atoms): 29 s on 16 vCPUs (Intel Xeon).", "HSE06 band edges of a bulk crystal in our DFT code (36 atoms): 14 s on 60 vCPUs (AMD EPYC).", "r²SCAN+rVV10 relaxation of a slab in our DFT code, 2 runs (288 atoms): 4,776 to 4,984 s each on 60 vCPUs (Intel Xeon).", "r²SCAN+rVV10 single point of a slab in our DFT code, 2 runs (288 atoms): 1,050 to 1,419 s each on 60 vCPUs (Intel Xeon).", "r²SCAN+rVV10 relaxation of a slab in our DFT code (144 atoms): 907 s on 16 vCPUs (AMD EPYC).", "r²SCAN+rVV10 single point of a slab in our DFT code (144 atoms): 472 s on 16 vCPUs (Intel Xeon).", "r²SCAN+rVV10 relaxation of a slab in our DFT code, 2 runs (144 atoms): 269 s each on 16 vCPUs (Intel Xeon).", "r²SCAN+rVV10 single point of a slab in our DFT code, 2 runs (144 atoms): 99 to 168 s each on 16 vCPUs (AMD EPYC, Intel Xeon)."]}